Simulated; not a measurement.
{"formula": "KCuAu2S2", "space_group": "C2/m", "property": "effective masses", "method": {"name": "r²SCAN+rVV10 without spin–orbit coupling or phonons, as the bare bands' conductivity masses, averaged over each edge's carriers at 300 K", "program": "The DFT code and BoltzTraP2 26.3.1", "known_error": "In our tests against HSE06 with spin–orbit coupling, r²SCAN's mean masses were 8% off for the electrons of 12 semiconductors and 13% off for the holes of nine, which were mostly too light."}, "notes": ["A carrier's mass is the harmonic mean over directions.", "The distance to the next band is the least at one k-point, among the states within 0.1 eV of the edge.", "Spin–orbit coupling on its heavy atoms can change the masses markedly.", "Coordinates of k are in the reciprocal axes of the conventional cell.", "The remaining notes are on the crystal's structure and ground state.", "r²SCAN+rVV10 puts Cu's and Ag's filled d levels too high, so such a compound's gap is typically 0.6 to 1.1 eV too narrow, and can close.", "With spin–orbit coupling a gap in r²SCAN+rVV10 is usually too narrow, so it needn't be nearer the real one than the gap without."], "structure": {"cell": {"a": 9.182, "b": 6.039, "c": 5.219, "beta": 90.76}, "sites": [["K", "2a", 0, 0, 0], ["Cu", "2d", 0, 0.5, 0.5], ["Au", "4f", 0.25, 0.25, 0.5], ["S", "4i", 0.3377, 0, 0.1942]], "relaxed_in": "r²SCAN+rVV10", "starting_structure": "a guess, made by putting other elements into another crystal's structure, and relaxing or resizing it with learned potentials"}, "values": {"electron_mass_mₑ": 0.42, "electron_masses_by_direction_mₑ": {"along b": 0.26, "at 17° from a": 0.4, "at 17° from the normal to the ab plane": 1.1}, "electron_density_of_states_mass_mₑ": 0.51, "effective_density_of_conduction_states_at_300_K_per_cm3": 9.2e+18, "conduction_bottom_at": "Γ", "distance_to_the_next_conduction_band_eV": 1.14, "hole_mass_mₑ": 0.53, "hole_masses_by_direction_mₑ": {"at 8° from a": 0.36, "along b": 0.49, "at 8° from the normal to the ab plane": 1.1}, "hole_density_of_states_mass_mₑ": 0.54, "effective_density_of_valence_states_at_300_K_per_cm3": 1e+19, "valence_top_at": "zone-boundary point k = (0, 0, 0.5)", "distance_to_the_next_valence_band_eV": 0.32}, "ground_state": {"method": "r²SCAN+rVV10", "program": "dft", "energy_above_hull_meV_per_atom": 34, "magnetic_order": "none"}, "run_times": {"this_property": ["r²SCAN+rVV10 single point with band energies (6 atoms, 72 k-points, bands at 105 k-points): 21 s on 4 vCPUs (Intel Xeon).", "r²SCAN+rVV10 single point with band energies, 4 runs (6 atoms, 72 k-points): from 3 s (bands at 261 k-points) to 6 s (bands at 320 k-points) on 16 vCPUs, summing to 17 s.", "BoltzTraP2, band interpolation and Boltzmann transport (6 atoms, 3 bands, 630 irreducible k-points): 6 s on 4 vCPUs (Intel Xeon).", "Together these used 6.3 vCPU-minutes."]}}